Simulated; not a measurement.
{"material": "R-3c NdAlO₃(11-20) on Pca2₁ ZrO₂(110)", "family": "junctions of semiconductors and insulators", "design": {"substrate": "ZrO2 Pca2_1", "film": "NdAlO3", "fit": 1}, "method": "One abrupt interface between two stoichiometric slabs in vacuum, at 0 K, with the film strained to the substrate. Indices are on the axes of each space group's standard setting. Each crystal was relaxed beforehand in r²SCAN+rVV10 in VASP. The learned potential PET-MAD ranked its faces and endings, and with D3 chose the arrangement, and but for magnetic metals and some other magnets set the film's thinning and inner displacements and each slab's far face, which DFT holds as they are. r²SCAN+rVV10 in our DFT code (PAW, 480 eV, dipole correction) relaxed up to 6 Å on each side of the interface, and the same atoms of each slab alone, for up to three pairs of endings. The values are those of the pair with the highest work of separation less the cost of its two cuts, which is the potential's less what the bare slabs gain in DFT. Band edges are those of the unstrained bulk crystals in HSE06, plus any spin–orbit shift from r²SCAN in VASP, lined up by the atoms' potentials in each slab's middle, and followed to the interface along any field there.", "check_against_measurements": {"summary": "The valence offsets were compared with published measurements on 103 pairs, whatever face was measured, and the conduction offsets on 40, many of them derived from measured gaps. They were 0.91 and 0.93 eV off (root mean square). Half of the valence offsets were within 0.38 eV, but 19 missed by over 1 eV, and the worst by 3.9 eV. Sorted afterwards, those with a face that is said to be made neutral by a partly filled plane, or with a warning of a field, did no better than predicting no change, and those with a gap of over 6 eV were about 1.2 eV off. The work and the dipole are unchecked. About a fifth of the library was added after this comparison: most of its magnets, ordered alloys and semimetals, every crystal of over 24 atoms, and those with Pr, Nd or a noble gas.", "properties": {"valence offset": {"bar": "missed, with a mean error in a change of 0.92 eV, against a bar of 0.35 and 1.76 for predicting no change", "least_change_taken_as_resolved": "0.95 eV"}, "conduction offset": {"bar": "missed, with a mean error in a change of 0.70 eV, against a bar of 0.35 and 1.42 for predicting no change", "least_change_taken_as_resolved": "0.95 eV"}}}, "warnings": ["The 4f electrons of Nd are held in the core, as for a trivalent atom, by pslibrary's PAW files with an added f projector that was set by agreement with VASP.", "In real NdAlO₃, 4f levels can lie inside this gap, which may then be narrower by half an eV or more, and neither code has them.", "Nothing tests how far the two crystals would react in time, or whether this interface could be grown. Other faces, endings or oxygen contents can give very different values."], "caution": "Some of these results are doubtful; see the notes after them.", "substrate": {"formula": "ZrO2", "space_group": "Pca2_1", "lattice_lengths_A": [5.272, 5.064, 5.085], "face": "(110)", "cells_in_the_ending": 1, "outer_planes_before_relaxing": "O, Zr₂O at 0.6 Å, O₂ at 0.9 Å, ZrO₃ at 2.4 Å", "on_the_relaxed_bare_face": "each element's outermost atom lies at a depth of 0.0 Å for O and 0.8 Å for Zr", "hse06_gap_eV": 5.5, "r2scan_rvv10_gap_without_spin_orbit_coupling_eV": 4.39, "spin_orbit_coupling_included": true, "bare_ionisation_energy_eV": 7.05, "bare_electron_affinity_eV": 1.55}, "film": {"formula": "NdAlO3", "space_group": "R-3c", "lattice_lengths_A": [5.316, 5.316, 12.875], "face": "(11-20)", "cells_in_the_ending": 1, "outer_planes_before_relaxing": "O₂, Nd₂Al₂O at 1.2 Å, O at 1.5 Å, O₄ at 2.5 Å (the cut goes through a plane of O₄, and leaves it partly filled, with O₂)", "on_the_relaxed_bare_face": "each element's outermost atom lies at a depth of 0.0 Å for O, 0.9 Å for Nd and 1.1 Å for Al", "note": "The lattice lengths are the unstrained crystal's, and the bare levels the strained film's.", "hse06_gap_eV": 5.68, "r2scan_rvv10_gap_without_spin_orbit_coupling_eV": 4.71, "spin_orbit_coupling_included": true, "bare_ionisation_energy_eV": 8.05, "bare_electron_affinity_eV": 2.38}, "fit": "1 cell of NdAlO₃(11-20) on 1 of ZrO₂(110), with [1-10-1] along [001], in 37.2 Å² and 130 atoms; the film is strained by −2.2% and −3.8% in the plane and +1.3% along its normal", "values": {"valence_offset_eV": 0.91, "conduction_offset_eV": 1.09, "work_of_separation_J_per_m2": 2.55, "shortest_distance_across_A": 1.93, "interface_dipole_eV": 1.92, "alignment": "staggered (type II), with the lower conduction edge in ZrO₂ and the higher valence edge in NdAlO₃"}, "standard_errors": {}, "definitions": {"valence_offset_eV": "The film's valence edge less the substrate's.", "conduction_offset_eV": "The film's conduction edge less the substrate's.", "work_of_separation_J_per_m2": "The energy to part the interface into two relaxed slabs, with the film still strained.", "shortest_distance_across_A": "The shortest distance between an atom of the substrate and one of the film.", "interface_dipole_eV": "How far joining raises the film's levels against the substrate's, from where a common vacuum level puts them."}, "search": ["the learned potential PET-MAD, with D3's dispersion, relaxed 32 placings of 2 pairs of endings, and has a work of separation of 2.76 J/m² for this one", "ZrO₂ ends, before relaxing and in one cell of its face, in O, Zr₂O at 0.6 Å, O₂ at 0.9 Å, ZrO₃ at 2.4 Å", "NdAlO₃ ends, before relaxing and in one cell of its face, in O₂, Nd₂Al₂O at 1.2 Å, O at 1.5 Å, O₄ at 2.5 Å (the cut goes through a plane of O₄, and leaves it partly filled, with O₂)", "the potential has no spin, and was given La in place of Nd"], "other_endings": ["in the same DFT with ZrO₂ ending in ZrO₃, Zr at 0.4 Å, O at 0.9 Å, O at 1.3 Å, which ranks 0.17 J/m² behind: valence offset +0.45 eV, conduction offset +0.62 eV, dipole +1.55 eV and work of separation 2.23 J/m², with a bare ionisation energy of 6.95 eV for ZrO₂ and Al–O nearest across (its joined cell's furthest atom, of O, moved 1.80 Å; less sure, for a rearranged joined cell and the start of a reaction or of mixing)"], "bonding": "shortest distance across 1.93 Å (Al–O, the film's atom first); contacts within 1.17 times their covalent radii and 0.7 Å of both atoms' shortest: Al–O 2.7 per nm² at 1.93 Å, O–Zr 5.4 per nm² at 2.04 Å, Nd–O 10.8 per nm² at 2.37–2.71 Å", "structure": {"cell_A": [[5.085, 0.0, 0.0], [0.0, 7.31, 0.0], [0.0, 0.0, 51.2]], "symbols": "O Zr Zr O O O O O O Zr Zr O O Zr Zr O O O O O O Zr Zr O O Zr Zr O O O O O O Zr Zr O O Zr Zr O O O O O O Zr Zr O O Zr Zr O O O O O O Zr Zr O O O O Nd Nd Al Al O O O O O O Nd Nd Al Al O O O O O O Nd Nd Al Al O O O O O O Nd Nd Al Al O O O O O O Nd Nd Al Al O O O O O O Nd Nd Al Al O O O O O O Nd Nd Al Al O O O", "substrate_atoms": 60, "positions_from_the_learned_potential_A": [[2.82, 5.51, 6.84], [2.35, 3.63, 7.61], [2.62, 7.28, 7.77], [1.37, 1.67, 7.73], [0.57, 4.38, 7.87], [3.85, 1.58, 7.71], [1.24, 6.84, 9.23], [3.16, 4.06, 9.31], [3.82, 6.77, 9.41], [0.02, 1.34, 9.35], [0.01, 5.06, 9.67], [0.66, 3.09, 10.19], [3.21, 1.62, 10.56], [2.52, 6.98, 11.14], [2.53, 3.38, 11.27], [1.27, 5.25, 11.38], [0.7, 0.7, 11.45], [3.81, 5.1, 11.5], [1.27, 3.08, 12.91], [3.25, 0.18, 12.95], [3.81, 2.94, 13.04], [0.01, 4.8, 13.17], [0.01, 1.26, 13.29], [0.71, 6.6, 13.8], [3.25, 5.1, 14.26], [2.55, 3.13, 14.77], [2.55, 6.9, 14.89], [1.27, 1.45, 15.02], [0.71, 4.2, 15.11], [3.81, 1.31, 15.15], [1.27, 6.58, 16.56], [3.25, 3.69, 16.6], [3.81, 6.45, 16.69], [0.01, 0.99, 16.82], [0.01, 4.77, 16.94], [0.71, 2.8, 17.46], [3.25, 1.3, 17.91], [2.55, 6.64, 18.42], [2.55, 3.1, 18.55], [1.27, 4.95, 18.67], [0.71, 0.4, 18.77], [3.81, 4.82, 18.8], [1.29, 2.82, 20.24], [3.25, 7.1, 20.24], [3.82, 2.69, 20.39], [0.04, 4.5, 20.42], [5.05, 0.94, 20.58], [0.73, 6.33, 21.04], [3.6, 4.82, 21.87], [2.62, 2.78, 22.1], [2.38, 6.52, 22.27], [1.11, 1.32, 22.35], [1.13, 4.19, 22.45], [3.64, 0.87, 22.35], [0.99, 6.52, 23.85], [3.84, 2.96, 23.81], [3.54, 6.23, 24.12], [4.72, 0.81, 24.14], [4.92, 4.72, 23.88], [0.9, 1.28, 25.62], [1.27, 0.97, 44.36], [3.17, 4.7, 44.36], [4.76, 2.84, 43.47], [2.22, 2.84, 43.41], [2.22, 6.49, 43.31], [4.58, 4.65, 43.19], [4.95, 1.03, 43.19], [4.77, 6.49, 43.28], [3.41, 1.07, 42.12], [1.04, 4.6, 42.11], [3.61, 4.6, 41.69], [0.83, 1.08, 41.69], [2.22, 6.49, 40.65], [4.76, 6.49, 40.54], [4.76, 2.84, 40.49], [2.23, 1.01, 40.54], [2.21, 4.67, 40.54], [2.22, 2.84, 40.41], [0.84, 4.74, 39.29], [3.6, 0.93, 39.29], [1.06, 0.94, 39.03], [3.38, 4.74, 39.04], [4.76, 2.84, 37.95], [2.22, 2.84, 37.82], [2.22, 6.49, 37.78], [4.76, 4.67, 37.8], [4.76, 1.01, 37.8], [4.77, 6.49, 37.65], [3.36, 1.07, 36.59], [1.08, 4.6, 36.59], [3.62, 4.6, 36.32], [0.82, 1.08, 36.32], [2.22, 6.49, 35.26], [4.76, 6.49, 35.13], [4.76, 2.84, 35.09], [2.22, 1.01, 35.11], [2.22, 4.66, 35.11], [2.22, 2.84, 34.95], [0.82, 4.73, 33.89], [3.62, 0.94, 33.89], [1.08, 0.95, 33.62], [3.36, 4.73, 33.63], [4.76, 2.84, 32.56], [2.22, 2.84, 32.43], [2.22, 6.49, 32.39], [4.76, 4.67, 32.41], [4.76, 1.01, 32.41], [4.77, 6.49, 32.26], [3.41, 1.11, 31.16], [1.07, 4.55, 31.2], [3.61, 4.58, 30.92], [0.87, 1.12, 30.97], [2.21, 6.49, 29.94], [4.75, 6.53, 29.71], [4.76, 2.81, 29.72], [2.22, 0.99, 29.66], [2.22, 4.69, 29.65], [2.25, 2.85, 29.51], [0.76, 4.74, 28.57], [3.57, 0.88, 28.44], [1.04, 0.91, 28.24], [3.22, 4.88, 28.01], [4.63, 2.89, 27.24], [2.19, 2.77, 26.95], [2.15, 6.56, 26.28], [4.8, 4.7, 27.16], [4.74, 1.01, 27.05], [4.8, 6.46, 26.76], [3.45, 1.09, 25.72], [0.81, 4.43, 25.65]], "relaxed_positions_A": [[2.82, 5.51, 6.84], [2.35, 3.63, 7.61], [2.62, 7.28, 7.77], [1.37, 1.67, 7.73], [0.57, 4.38, 7.87], [3.85, 1.58, 7.71], [1.24, 6.84, 9.23], [3.16, 4.06, 9.31], [3.82, 6.77, 9.41], [0.02, 1.34, 9.35], [0.01, 5.06, 9.67], [0.66, 3.09, 10.19], [3.21, 1.62, 10.56], [2.52, 6.98, 11.14], [2.53, 3.38, 11.27], [1.27, 5.25, 11.38], [0.7, 0.7, 11.45], [3.81, 5.1, 11.5], [1.27, 3.08, 12.91], [3.25, 0.18, 12.95], [3.81, 2.94, 13.04], [0.01, 4.8, 13.17], [0.01, 1.26, 13.29], [0.71, 6.6, 13.8], [3.25, 5.1, 14.26], [2.55, 3.13, 14.77], [2.55, 6.9, 14.89], [1.27, 1.45, 15.02], [0.71, 4.2, 15.11], [3.81, 1.31, 15.15], [1.27, 6.58, 16.56], [3.25, 3.69, 16.6], [3.81, 6.45, 16.69], [0.01, 0.99, 16.82], [0.01, 4.77, 16.94], [0.71, 2.8, 17.46], [3.25, 1.3, 17.91], [2.55, 6.64, 18.42], [2.55, 3.1, 18.55], [1.27, 4.95, 18.67], [0.71, 0.4, 18.77], [3.81, 4.82, 18.8], [1.29, 2.82, 20.23], [3.25, 7.1, 20.23], [3.83, 2.68, 20.39], [0.04, 4.5, 20.44], [5.05, 0.93, 20.6], [0.73, 6.32, 21.03], [3.59, 4.82, 21.87], [2.62, 2.77, 22.12], [2.37, 6.53, 22.29], [1.14, 1.3, 22.33], [1.11, 4.17, 22.46], [3.66, 0.86, 22.36], [0.94, 6.52, 23.84], [3.83, 2.96, 23.81], [3.48, 6.19, 24.14], [4.67, 0.8, 24.19], [4.91, 4.73, 23.92], [0.87, 1.33, 25.58], [1.25, 0.98, 44.31], [3.16, 4.71, 44.31], [4.75, 2.85, 43.42], [2.21, 2.85, 43.37], [2.21, 6.5, 43.27], [4.56, 4.66, 43.14], [4.94, 1.04, 43.15], [4.75, 6.5, 43.23], [3.39, 1.08, 42.07], [1.02, 4.61, 42.06], [3.6, 4.61, 41.64], [0.82, 1.09, 41.64], [2.21, 6.5, 40.6], [4.75, 6.5, 40.49], [4.75, 2.85, 40.44], [2.22, 1.02, 40.49], [2.2, 4.68, 40.49], [2.21, 2.85, 40.36], [0.83, 4.75, 39.24], [3.59, 0.94, 39.24], [1.05, 0.95, 38.99], [3.37, 4.75, 38.99], [4.75, 2.85, 37.9], [2.21, 2.85, 37.77], [2.21, 6.5, 37.73], [4.75, 4.68, 37.75], [4.75, 1.02, 37.75], [4.75, 6.5, 37.6], [3.35, 1.08, 36.54], [1.07, 4.61, 36.54], [3.61, 4.61, 36.27], [0.81, 1.09, 36.27], [2.21, 6.5, 35.21], [4.75, 6.5, 35.08], [4.75, 2.85, 35.04], [2.21, 1.02, 35.06], [2.21, 4.68, 35.06], [2.21, 2.85, 34.91], [0.81, 4.74, 33.85], [3.61, 0.95, 33.85], [1.07, 0.96, 33.58], [3.35, 4.74, 33.58], [4.75, 2.85, 32.52], [2.21, 2.85, 32.38], [2.21, 6.5, 32.35], [4.75, 4.68, 32.36], [4.75, 1.02, 32.36], [4.75, 6.5, 32.21], [3.35, 1.14, 31.15], [1.1, 4.55, 31.18], [3.63, 4.57, 30.81], [0.83, 1.13, 30.87], [2.21, 6.5, 29.93], [4.75, 6.55, 29.74], [4.75, 2.82, 29.71], [2.22, 0.99, 29.62], [2.18, 4.71, 29.61], [2.22, 2.86, 29.4], [0.65, 4.78, 28.6], [3.66, 0.88, 28.5], [1.13, 0.85, 28.12], [3.1, 4.92, 27.84], [4.61, 2.9, 27.28], [2.17, 2.76, 26.95], [2.11, 6.56, 26.28], [4.76, 4.72, 27.15], [4.74, 1.02, 27.05], [4.79, 6.47, 26.67], [3.4, 1.11, 25.77], [0.84, 4.42, 25.66]], "largest_force_eV_per_A": 0.07}, "notes_on_the_results": {"warnings": ["In the slab of NdAlO₃, the elements' potentials have shifted from the bulk's by amounts that differ by 0.28 eV, and their mean places its edges.", "NdAlO₃'s bare levels, and so the dipole, are those of its partly filled plane, and may be far from a real surface's. So may the line-up, where the crystals hardly bond.", "The joined cell has rearranged, moving an atom of O in ZrO₂ by 1.4 Å, and another search could end elsewhere.", "The crystals have begun to react or mix, and the values include that. These atoms have lost at least half of their shortest bonds to their own crystal, and are bonded to the other: 1 O of ZrO₂ (from Zr to Al)."]}, "run_times": ["structure search with the learned potential PET-MAD and D3 (130 atoms): 576 s on 16 vCPUs (AMD EPYC).", "r²SCAN+rVV10 potentials and edges of a bulk crystal in our DFT code, 2 runs (10 to 12 atoms): 5 to 8 s each on 16 vCPUs (AMD EPYC, Intel Xeon).", "HSE06 band edges of a bulk crystal in our DFT code (12 atoms): 8 s on 16 vCPUs (AMD EPYC).", "HSE06 band edges of a bulk crystal in our DFT code (10 atoms): 22 s on 16 vCPUs (AMD EPYC).", "r²SCAN+rVV10 relaxation of a slab in our DFT code, 5 runs (60 to 130 atoms): 48 to 394 s each on 16 vCPUs (AMD EPYC, Intel Xeon).", "r²SCAN+rVV10 single point of a slab in our DFT code, 5 runs (60 to 130 atoms): 28 to 141 s each on 16 vCPUs (AMD EPYC)."]}